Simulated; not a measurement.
{"formula": "KRa2IO6", "space_group": "Fm-3m", "property": "band gap", "method": {"name": "HSE06, without phonons or spin–orbit coupling, but for the values that name the coupling", "program": "dft", "known_error": "In our tests on crystals other than halides to which it gave 4 to 6 eV, HSE06 missed 14 measured band gaps by 0.4 eV on average, nearly always too narrow, and 28 edges of absorption by as much, either way."}, "notes": ["The change that spin–orbit coupling makes to the gap is from HSE06 made self-consistent with it.", "The remaining notes are on the crystal's structure and ground state.", "Nearly all the compounds of Ra from which the hull is built are copies of like elements' compounds, so a missing competing phase is likelier than usual."], "structure": {"cell": {"a": 8.745}, "sites": [["K", "4a", 0, 0, 0], ["Ra", "8c", 0.25, 0.25, 0.25], ["I", "4b", 0.5, 0.5, 0.5], ["O", "24e", 0.2845, 0, 0]], "relaxed_in": "r²SCAN", "starting_structure": "a guess, made by putting other elements into another crystal's structure, with its cell estimated from like compounds, by learned potentials and a fit to DFT's volumes"}, "values": {"band_gap_eV": 4.69, "gap_type": "direct", "valence_top_at": "Γ", "conduction_bottom_at": "Γ", "least_direct_gap_eV": 4.69, "band_gap_with_spin_orbit_eV": 4.69, "least_direct_gap_with_spin_orbit_eV": 4.69}, "ground_state": {"method": "r²SCAN", "program": "dft", "energy_above_hull_meV_per_atom": 0, "band_gap_eV": 3.61, "band_gap_with_spin_orbit_eV": 3.61, "magnetic_order": "none"}, "run_times": {"this_property": ["HSE06 single point with band energies (10 atoms, 3×3×3 k-mesh, bands at 3 k-points): 20 s on 16 vCPUs (Intel Xeon).", "HSE06 single point (10 atoms, 3×3×3 k-mesh): 6 s on 16 vCPUs (Intel Xeon).", "HSE06+SOC single point (10 atoms, 3×3×3 k-mesh): 96 s on 16 vCPUs (Intel Xeon).", "Together these used 33 vCPU-minutes."]}}